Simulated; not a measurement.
{"formula": "KRa4F10", "space_group": "I4/m", "property": "band gap", "method": {"name": "HSE06, without phonons or spin–orbit coupling", "program": "dft", "known_error": "In our tests HSE06 and r²SCAN disagreed on which magnets are half-metals, as on Co₂MnSi and Co₂FeSi, and we have no test of one spin's gap against measurement."}, "notes": ["HSE06 exaggerates a metal's splitting of the spins, and can make a half-metal of one that really has no such gap, or no moments.", "The calculation keeps the crystal's symmetry, so it could miss a gap that needs orbitals or charges to order, or atoms to pair.", "The remaining notes are on the crystal's structure and ground state.", "Nearly all the compounds of Ra from which the hull is built are copies of like elements' compounds, so a missing competing phase is likelier than usual.", "r²SCAN can give a metal moments that are too large, or that the real one lacks, and can choose the wrong order."], "caution": "The crystal's structure or ground state is in some doubt; see the notes after the results.", "values": {"band_gap_eV": 0.0, "gap_of_one_spin_eV": 8.21, "sizes_of_the_largest_moments_within_atomic_spheres_μB": {"F": 0.12}}, "structure": {"cell": {"a": 10.05, "c": 6.359}, "sites": [["K", "2a", 0, 0, 0], ["Ra", "8h", 0.2008, 0.3984, 0], ["F", "4d", 0, 0.5, 0.25], ["F", "16i", 0.0993, 0.2057, 0.2537]], "relaxed_in": "r²SCAN", "starting_structure": "a guess, made by putting other elements into another crystal's structure, with its cell estimated from like compounds, by learned potentials and a fit to DFT's volumes"}, "ground_state": {"method": "r²SCAN", "program": "dft", "energy_above_hull_meV_per_atom": 52, "band_gap_eV": 0.0, "band_gap_with_spin_orbit_eV": 0.0, "magnetic_order": "ferromagnetic", "kind_of_order_is_decided_in_this_method": false}, "notes_on_the_results": {"notes": ["It is a half-metal in HSE06: the majority spin has a gap of 8.21 eV, with the Fermi level about 0.4 eV above the gap's lower edge.", "In r²SCAN it is a half-metal too.", "The remaining notes are on the crystal's structure and ground state.", "The magnetic order is undecided, since a rougher run with opposed spins, which are slight within the atomic spheres, ended near or below parallel spins and wasn't followed up.", "The ground state's Fermi level lies less than 0.1 eV below a gap of about 6.8 eV, with 1 hole between them for every 15 atoms. The crystal's carriers and moments are those of holes in its anions' p bands. A functional without exact exchange spreads such holes too far, and so can a hybrid on the same symmetric structure. A real crystal would probably trap them, on single anions or in bonds between two, and not be a magnetic metal."]}, "run_times": {"this_property": ["HSE06 single point with band energies (15 atoms, 24 k-points, bands at 6 k-points, spin-polarised): 54 s on 32 vCPUs (Intel Xeon)."]}}